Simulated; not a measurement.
{"formula": "Ba2(Se2O5)(SeO3)", "space_group": "P-1", "property": "band gap", "method": {"name": "HSE06, without phonons or spin–orbit coupling, but for the values that name the coupling", "program": "dft", "known_error": "In our tests on crystals other than halides to which it gave 4 to 6 eV, HSE06 missed 14 measured band gaps by 0.4 eV on average, nearly always too narrow, and 28 edges of absorption by as much, either way."}, "notes": ["HSE06's band edges were sought on its k-mesh, at points where the ground state's bands lie at or near their edges, and where its own levels pointed to a narrower gap. So a place that symmetry doesn't fix is usually taken from those bands, and is only rough.", "Coordinates of k are in the reciprocal axes of the conventional cell."], "caution": "The crystal's structure or ground state is in some doubt; see the notes after the results.", "values": {"band_gap_eV": 4.72, "gap_type": "indirect", "valence_top_at": "zone-boundary point k = (0.5, −0.5, 0)", "conduction_bottom_at": "near k = (−0.12, 0.28, 0.16)", "least_direct_gap_eV": 4.79, "least_direct_gap_at": "zone-boundary point k = (−0.5, 0.5, 0.5)", "band_gap_with_spin_orbit_eV": 4.71}, "structure": {"cell": {"a": 5.929, "b": 9.004, "c": 9.811, "alpha": 94.48, "beta": 95.78, "gamma": 105.14}, "sites": [["Ba", "2i", 0.1732, 0.3079, 0.0262], ["Ba", "2i", 0.2625, 0.543, 0.6465], ["Se", "2i", 0.1415, 0.1563, 0.3981], ["Se", "2i", 0.3395, 0.945, 0.836], ["Se", "2i", 0.3536, 0.6794, 0.2446], ["O", "2i", -0.1061, 0.0204, 0.2919], ["O", "2i", 0.0192, 0.2875, 0.4653], ["O", "2i", 0.0724, 0.5791, 0.1798], ["O", "2i", 0.2368, 0.7575, 0.855], ["O", "2i", 0.2681, 0.0347, 0.9728], ["O", "2i", 0.3027, 0.2431, 0.2818], ["O", "2i", 0.4001, 0.6173, 0.4001], ["O", "2i", 0.509, 0.5823, 0.1491]], "relaxed_in": "r²SCAN", "starting_structure": "a guess, made by putting other elements into another crystal's structure, and relaxing or resizing it with learned potentials"}, "ground_state": {"method": "r²SCAN", "program": "dft", "energy_above_hull_meV_per_atom": 31, "band_gap_eV": 3.79, "magnetic_order": "none"}, "notes_on_the_results": {"notes": ["The gap with spin–orbit coupling is HSE06's, less the 0.01 eV that the coupling takes from the gap in r²SCAN on this structure.", "The remaining notes are on the crystal's structure and ground state.", "The crystal's relaxation moved far from the starting structure."]}, "run_times": {"this_property": ["HSE06 single point with band energies (26 atoms, 12 k-points, bands at 6 k-points): 32 s on 16 vCPUs (AMD EPYC).", "r²SCAN+SOC single point with band energies (26 atoms, 24 k-points, with a search for the band edges over many further k-points): 45 s on 16 vCPUs (AMD EPYC).", "Together these used 21 vCPU-minutes.", "Of these, the runs added for a study of the band edges with spin–orbit coupling (methods run: r²SCAN+SOC) used 12 vCPU-minutes.", "A calculation may also rest on runs that weren't added for it."]}}